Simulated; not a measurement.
{"reaction": "SiH(CH3)3 + SiH2Cl2 → SiHCl(CH3)2 + SiH2ClCH3", "what": "Exchange of ligands in the gas: CH3 on Si changes places with Cl on the Si of SiH2Cl2.", "about": "One reaction of two uncharged molecules in the gas. The first is a precursor for atomic layer or chemical vapour deposition, a fragment of one or the product of its earlier exchanges, and the other a co-reactant, etchant, by-product or radical that it may meet. Such reactions run where doses overlap, and are only analogues of those on a surface. The reaction was listed by rule, so the same pair may react faster in another way, and its molecules may never have been made. Each is taken as a monomer, though some, such as BH3 and many of Al's, dimerise. Formulas show which atoms are joined, and no multiple bonds.", "method": {"program": "PySCF 2.15.1, in Gaussian basis sets with density fitting. Elements beyond Kr have scalar-relativistic core potentials, and lighter ones no relativity.", "search": "The learned potential OrbMol-v2 searched each molecule's shapes, conformers and spins. It sought the path from random guesses with the bonds half made, and by drawing the free molecules together, and followed each saddle down on both sides. Isomers of one complex are taken to interconvert freely.", "structures": "The lowest few forms of each molecule and the lowest path's saddles were relaxed in ωB97X-D3(BJ), in def2-TZVP with def2-SVP on C and H. So were that path's intermediates, and the reactants' complex and the deepest one where the potential binds them by over 34 kJ/mol, in one whole spin. That functional also gave the harmonic vibrations (by finite differences), the dipoles, the Mayer bond orders and the Hirshfeld charges, whose free atoms are spherical, spin-restricted Hartree–Fock ones.", "energies": "Single points on those structures in def2-TZVPD, with no counterpoise correction. ωB97M-V is the main method, and each molecule has the spin that is lowest in it. Open shells are unrestricted, and so is a singlet saddle, pair's complex or molecule with a partly filled d shell, where ωB97X-D3(BJ) finds that lower. Those states were tested for stability only in that functional, from which the others start. The d⁰ molecules of Cr, Ru and Os were tested too, unless a doubt says otherwise, but are taken as open shells only where all four functionals prefer that by 8 kJ/mol or more, since exact exchange favours it. Other singlet molecules are restricted and untested. r²SCAN has no exact exchange, and usually puts barriers too low. Spin–orbit coupling is left out, but for the levels of free O, OH and halogen atoms, which are from separate first-order PBE0 runs in our DFT code.", "CCSD(T)": "On restricted Hartree–Fock orbitals with a frozen core, in def2-TZVPP, plus MP2's change on going to def2-QZVPP. It isn't extrapolated to a complete basis. Transition metals' outer s and p shells, and the d shells of Ga to Br and In to I, are correlated in these valence bases with no counterpoise correction, which overbinds their saddles and complexes (by up to 26 kJ/mol, or 39%, in a few tests in MP2).", "thermal_terms": "Ideal gases at 1 bar, of rigid rotors with unscaled harmonic vibrations, each in one conformer. The entropy of modes under about 100 cm⁻¹ is damped by Grimme's formula. All the methods share these terms.", "rates": "Transition-state theory from the free reactants over each saddle, with Eckart's tunnelling. That is in series with their meeting, as hard spheres 5 Å across, and with the products' parting, by detailed balance with such a meeting (or for a single product, with its falling apart at kT/h). They're forward rates, in the limit of high pressure, with any complex in a steady state. An error of 10 kJ/mol changes one eightfold at 300 °C. The shared entropies' error can be tenfold too, and isn't in the spread."}, "known_errors": ["Against measurements on small molecules, ωB97M-V missed three of our five marks. Its reaction enthalpies are off by 7 kJ/mol on average (8%) in 27 cases with no transition metal, which passed, and by 20 (24%) in 14 with one, which missed. Its 16 rates of abstraction are off threefold on average, which passed. Its 12 other rates are off twentyfold, and their changes between like cases by 106%, which missed. The worst are its only two of transition metals: Ti(NMe2)4 with NH3 is ten million times too slow, for no known reason, and Fe(CO)4 with H2, which changes spin, 20,000 times too fast. Its 20 activation energies are off by 7 kJ/mol (42%), which missed. In that order CCSD(T), which lacks that Ti case, is off by 6%, 16%, elevenfold, eightfold and 21%. Four more cases have no calculated rate. Nearly all the rates are of silanes and germanes, and none is of Mo, W, Ru, Rh or Ir, nor of an exchange between centres, a silylation, an addition to an oxo or a transfer of O.", "In 47 random cases with a rate, most of them small, a separate search from other random starts gave one over ten times higher in 1 (2%), by 300,000 times, and over ten times lower in 2.", "DFT refines only the potential's lowest saddle for a stage, unless that fails. "], "molecules": {"SiH(CH3)3": {"spin": "singlet", "reacting_bonds": ["Si–C 1.87 Å, order 1.11"], "charges_e": ["Si +0.36"], "dipole_D": 0.64, "symmetry_number": 3}, "SiH2Cl2": {"spin": "singlet", "reacting_bonds": ["Si–Cl 2.04 Å, order 1.18"], "charges_e": ["Si +0.35"], "dipole_D": 1.23, "symmetry_number": 2}, "SiHCl(CH3)2": {"spin": "singlet", "reacting_bonds": ["Si–Cl 2.07 Å, order 1.10"], "charges_e": ["Si +0.37"], "dipole_D": 2.2, "symmetry_number": 1}, "SiH2ClCH3": {"spin": "singlet", "reacting_bonds": ["Si–C 1.86 Å, order 1.13"], "charges_e": ["Si +0.35"], "dipole_D": 1.95, "symmetry_number": 1}}, "reaction_enthalpy_at_298_K_kJ_mol": {"ωB97M-V": -20.7, "PW6B95-D3(BJ)": -20.5, "PBE0-D3(BJ)": -20.8, "r²SCAN-D4": -20.5, "CCSD(T)": -19.2, "range": "1.6 kJ/mol, 8% of their mean size", "signs": "agree"}, "of_which_zero_point_kJ_mol": 0.2, "reaction_entropy_at_298_K_J_mol_K": 14.9, "ωB97M-V_reaction_free_energy_at_1_bar_kJ_mol": {"100 °C": -26.2, "200 °C": -27.7, "300 °C": -29.3, "400 °C": -30.8}, "paths": [{"whole_spin": "singlet", "tries": 128, "path": "The lowest found. A lower one may exist.", "stages": [{"saddle_between": "the reactants' complex and the products' complex, by descents on the potential, whose saddle is like this one", "imaginary_mode_cm-1": "187i", "enthalpy_over_the_free_reactants_at_298_K_kJ_mol": {"ωB97M-V": 217.9, "PW6B95-D3(BJ)": 210.0, "PBE0-D3(BJ)": 209.5, "r²SCAN-D4": 218.6, "CCSD(T)": 235.4, "range": "25.9 kJ/mol, 12% of their mean size", "signs": "agree"}, "of_which_zero_point_kJ_mol": 7.1, "entropy_at_298_K_J_mol_K": -179.8, "parting": ["Si–C 2.18 Å, order 0.50", "Si–Cl 2.42 Å, order 0.56"], "forming": ["Si–Cl 2.61 Å, order 0.40", "Si–C 1.98 Å, order 0.78"], "other_bonds_between_the_two": ["Si–Si 2.88 Å, order 0.17"], "charge_on_the_first_reactants_atoms_e": 0.29, "structure_Å": "C 0.00 0.00 0.00; H -0.30 -1.06 0.08; H -0.83 0.62 0.37; H 0.86 0.19 0.65; Si 0.44 0.39 -1.77; H 1.86 0.31 -2.15; C -0.43 -0.85 -2.87; H 0.01 -1.83 -2.64; H -1.51 -0.91 -2.68; H -0.27 -0.64 -3.93; C -0.80 1.96 -2.63; H -1.16 1.62 -1.64; H -1.38 1.52 -3.44; H -1.12 3.02 -2.49; Cl 0.22 2.80 -5.27; Si 0.88 2.84 -3.23; H 0.86 4.29 -3.04; H 2.13 2.10 -3.43; Cl 1.34 2.67 -0.86"}]}], "rates": {"°C": [100, 200, 300, 400], "log10_rate_constant_cm3_per_molecule_and_s": {"ωB97M-V": [-46.4, -39.8, -35.5, -32.4], "PW6B95-D3(BJ)": [-45.2, -38.9, -34.7, -31.8], "PBE0-D3(BJ)": [-45.2, -38.8, -34.7, -31.7], "r²SCAN-D4": [-46.4, -39.8, -35.5, -32.4], "CCSD(T)": [-48.8, -41.7, -37.0, -33.7], "range": [3.6, 2.9, 2.3, 2.0]}, "ωB97M-V_log10_chance_per_collision": [-36.9, -30.3, -26.1, -23.0], "ωB97M-V_limited_at_300_°C_by": "a saddle", "ωB97M-V_tunnelling_factor_at_the_highest_saddle": [1.0, 1.0, 1.0, 1.0]}, "run_times": ["search over shapes, conformers and spins, with the learned potential OrbMol-v2, 4 runs (5 to 14 atoms): 13 to 18 s each on 4 vCPUs (AMD EPYC, Intel Xeon).", "ωB97X-D3(BJ) relaxations and vibrations, and single points in four functionals, in PySCF, 4 runs (5 to 14 atoms): 65 to 248 s each on 4 vCPUs (AMD EPYC).", "search for a reaction's path, with the learned potential OrbMol-v2, 2 runs (19 atoms): 480 to 566 s each on 16 vCPUs (AMD EPYC).", "ωB97X-D3(BJ) saddle search and vibrations, and single points in four functionals, in PySCF (19 atoms): 1,068 s on 8 vCPUs (Intel Xeon).", "CCSD(T) in a triple-zeta basis, and MP2 in that and a quadruple-zeta one, in PySCF (19 atoms): 3,065 s on 32 vCPUs (AMD EPYC).", "CCSD(T) in a triple-zeta basis, and MP2 in that and a quadruple-zeta one, in PySCF, 2 runs (11 to 14 atoms): 328 to 525 s each on 8 vCPUs (AMD EPYC, Intel Xeon).", "CCSD(T) in a triple-zeta basis, and MP2 in that and a quadruple-zeta one, in PySCF, 2 runs (5 to 8 atoms): 63 to 145 s each on 4 vCPUs (AMD EPYC)."]}